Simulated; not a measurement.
{"material": "I-42d CuGaSe₂(101) on I4/mmm Ba₂ZnN₂(110)", "family": "junctions of semiconductors and insulators", "design": {"substrate": "Ba2ZnN2", "film": "CuGaSe2", "fit": 1}, "method": "One abrupt interface between two stoichiometric slabs in vacuum, at 0 K, with the film strained to the substrate. Indices are on the axes of each space group's standard setting. Each crystal was relaxed beforehand in r²SCAN+rVV10 in VASP. The learned potential PET-MAD ranked its faces and endings, and with D3 chose the arrangement, and but for magnetic metals and some other magnets set the film's thinning and inner displacements and each slab's far face, which DFT holds as they are. r²SCAN+rVV10 in our DFT code (PAW, 480 eV, dipole correction) relaxed up to 6 Å on each side of the interface, and the same atoms of each slab alone, for up to three pairs of endings. The values are those of the pair with the highest work of separation less the cost of its two cuts, which is the potential's less what the bare slabs gain in DFT. Band edges are those of the unstrained bulk crystals in HSE06, plus any spin–orbit shift from r²SCAN in VASP, lined up by the atoms' potentials in each slab's middle, and followed to the interface along any field there.", "check_against_measurements": {"summary": "The valence offsets were compared with published measurements on 103 pairs, whatever face was measured, and the conduction offsets on 40, many of them derived from measured gaps. They were 0.91 and 0.93 eV off (root mean square). Half of the valence offsets were within 0.38 eV, but 19 missed by over 1 eV, and the worst by 3.9 eV. Sorted afterwards, those with a face that is said to be made neutral by a partly filled plane, or with a warning of a field, did no better than predicting no change, and those with a gap of over 6 eV were about 1.2 eV off. The work and the dipole are unchecked. About a fifth of the library was added after this comparison: most of its magnets, ordered alloys and semimetals, every crystal of over 24 atoms, and those with Pr, Nd or a noble gas.", "properties": {"valence offset": {"bar": "missed, with a mean error in a change of 0.92 eV, against a bar of 0.35 and 1.76 for predicting no change", "least_change_taken_as_resolved": "0.95 eV"}, "conduction offset": {"bar": "missed, with a mean error in a change of 0.70 eV, against a bar of 0.35 and 1.42 for predicting no change", "least_change_taken_as_resolved": "0.95 eV"}}}, "known_limit": "Our DFT code often warns that a k-mesh, which is shifted off Γ, lacks the crystal's symmetry. For 107 bulk crystals with that warning, the HSE06 gaps were within 0.1 eV of VASP's. Its effect on the slabs is untested.", "warnings": ["Nothing tests how far the two crystals would react in time, or whether this interface could be grown. Other faces, endings or oxygen contents can give very different values."], "substrate": {"formula": "Ba2ZnN2", "space_group": "I4/mmm", "lattice_lengths_A": [4.146, 4.146, 12.914], "face": "(110)", "cells_in_the_ending": 1, "outer_planes_before_relaxing": "Ba₂ZnN₂, Ba₂ZnN₂ at 2.9 Å", "on_the_relaxed_bare_face": "each element's outermost atom lies at a depth of 0.0 Å for Ba, 0.0 Å for Zn and 0.1 Å for N", "hse06_gap_eV": 1.18, "r2scan_rvv10_gap_without_spin_orbit_coupling_eV": 0.67, "spin_orbit_coupling_included": true, "bare_ionisation_energy_eV": 3.31, "bare_electron_affinity_eV": 2.12}, "film": {"formula": "CuGaSe2", "space_group": "I-42d", "lattice_lengths_A": [5.594, 5.594, 11.04], "face": "(101)", "cells_in_the_ending": 1, "outer_planes_before_relaxing": "Se, Ga at 0.6 Å, Se at 1.3 Å, Ga at 1.9 Å", "on_the_relaxed_bare_face": "each element's outermost atom lies at a depth of 0.0 Å for Se, 1.2 Å for Ga and 2.9 Å for Cu", "note": "The lattice lengths are the unstrained crystal's, and the bare levels the strained film's.", "hse06_gap_eV": 1.36, "r2scan_rvv10_gap_without_spin_orbit_coupling_eV": 0.59, "spin_orbit_coupling_included": true, "bare_ionisation_energy_eV": 5.68, "bare_electron_affinity_eV": 4.32}, "fit": "1 cell of CuGaSe₂(101) on 1 of Ba₂ZnN₂(110), with [010] along [1-10], in 37.9 Å² and 80 atoms; the film is strained by +4.8% and +4.3% in the plane and −3.9% along its normal", "values": {"valence_offset_eV": 0.31, "conduction_offset_eV": 0.49, "work_of_separation_J_per_m2": 1.34, "shortest_distance_across_A": 1.9, "interface_dipole_eV": 2.69, "alignment": "staggered (type II), with the lower conduction edge in Ba₂ZnN₂ and the higher valence edge in CuGaSe₂"}, "standard_errors": {}, "definitions": {"valence_offset_eV": "The film's valence edge less the substrate's.", "conduction_offset_eV": "The film's conduction edge less the substrate's.", "work_of_separation_J_per_m2": "The energy to part the interface into two relaxed slabs, with the film still strained.", "shortest_distance_across_A": "The shortest distance between an atom of the substrate and one of the film.", "interface_dipole_eV": "How far joining raises the film's levels against the substrate's, from where a common vacuum level puts them."}, "search": ["the learned potential PET-MAD, with D3's dispersion, relaxed 32 placings of 2 pairs of endings, and has a work of separation of 1.38 J/m² for this one", "Ba₂ZnN₂ ends, before relaxing and in one cell of its face, in Ba₂ZnN₂, Ba₂ZnN₂ at 2.9 Å", "CuGaSe₂ ends, before relaxing and in one cell of its face, in Se, Ga at 0.6 Å, Se at 1.3 Å, Ga at 1.9 Å"], "other_endings": ["in the same DFT with CuGaSe₂ ending in Cu, Se at 0.6 Å, Cu at 1.2 Å, Se at 1.9 Å, which ranks 0.21 J/m² behind: valence offset −0.53 eV, conduction offset −0.35 eV, dipole +1.74 eV and work of separation 1.13 J/m², with a bare ionisation energy of 5.57 eV for CuGaSe₂ and Cu–N nearest across (its joined cell's furthest atom, of Cu, moved 0.68 Å; less sure, for a rearranged bare slab)"], "bonding": "shortest distance across 1.90 Å (Ga–N, the film's atom first); contacts within 1.17 times their covalent radii and 0.7 Å of both atoms' shortest: Ga–N 2.6 per nm² at 1.90 Å, Se–Ba 10.6 per nm² at 3.13–3.66 Å", "structure": {"cell_A": [[5.863, 0.0, 0.0], [-2.932, 6.457, 0.0], [0.0, 0.0, 60.48]], "symbols": "Ba Ba Zn N N Ba Ba Zn N N Ba Ba Zn N N Ba Ba Zn N N Ba Ba Zn N N Ba Ba Zn N N Ba Ba Zn N N Ba Ba Zn N N Cu Se Cu Se Ga Se Ga Se Cu Se Cu Se Ga Se Ga Se Cu Se Cu Se Ga Se Ga Se Cu Se Cu Se Ga Se Ga Se Cu Se Cu Se Ga Se Ga Se", "substrate_atoms": 40, "positions_from_the_learned_potential_A": [[2.93, 4.37, 7.54], [0.0, 2.09, 7.54], [-0.01, 6.45, 7.56], [2.93, 1.81, 7.68], [-0.02, 4.64, 7.68], [-0.0, 4.46, 10.45], [2.93, 2.0, 10.45], [5.86, 0.0, 10.36], [-0.01, 1.82, 10.35], [2.92, 4.64, 10.35], [2.93, 4.45, 13.37], [-0.0, 2.01, 13.37], [2.93, 0.0, 13.37], [2.93, 1.82, 13.37], [0.0, 4.63, 13.37], [0.0, 4.45, 16.3], [2.93, 2.01, 16.3], [0.0, 0.0, 16.3], [0.0, 1.82, 16.3], [2.93, 4.63, 16.3], [2.93, 4.45, 19.23], [-0.0, 2.01, 19.23], [2.93, 0.0, 19.23], [2.93, 1.82, 19.23], [0.0, 4.63, 19.23], [0.0, 4.45, 22.16], [2.93, 2.01, 22.16], [0.0, 0.0, 22.16], [-0.0, 1.82, 22.16], [2.93, 4.63, 22.16], [2.93, 4.51, 25.08], [-0.01, 2.07, 25.01], [2.93, 0.09, 25.15], [2.95, 1.93, 25.05], [-0.01, 4.74, 25.31], [-0.09, 4.03, 28.23], [2.83, 1.83, 27.92], [-2.85, 6.29, 28.16], [0.16, 1.5, 27.5], [3.09, 4.46, 28.62], [-0.43, 2.78, 52.28], [3.71, 4.07, 52.94], [-0.71, 5.37, 51.66], [1.2, 1.38, 51.51], [2.6, 3.37, 50.96], [1.17, 5.31, 50.28], [5.47, 0.83, 49.72], [4.02, 2.71, 49.05], [-0.44, 4.64, 48.57], [1.09, 0.07, 47.92], [2.47, 2.01, 47.31], [1.08, 3.96, 46.76], [2.51, 5.9, 46.11], [4.02, 1.39, 45.53], [-0.42, 3.34, 44.94], [-1.85, 5.28, 44.29], [2.47, 0.78, 43.74], [1.09, 2.71, 43.13], [2.47, 4.65, 42.52], [4.02, 0.14, 41.97], [-0.42, 2.08, 41.32], [4.02, 4.03, 40.73], [-0.42, 5.98, 40.15], [1.08, 1.46, 39.49], [2.47, 3.42, 38.95], [1.09, 5.35, 38.33], [5.4, 0.83, 37.72], [4.02, 2.78, 37.17], [-0.42, 4.72, 36.52], [1.08, 0.21, 35.93], [2.51, 2.16, 35.35], [1.05, 4.04, 34.68], [2.46, 5.96, 34.18], [4.01, 1.44, 33.59], [-0.42, 3.31, 32.86], [-1.89, 5.21, 32.41], [2.43, 0.71, 31.89], [1.16, 2.64, 31.1], [2.63, 4.56, 30.45], [1.01, 6.44, 30.2]], "relaxed_positions_A": [[2.93, 4.37, 7.54], [0.0, 2.09, 7.54], [-0.01, 6.45, 7.56], [2.93, 1.81, 7.68], [-0.02, 4.64, 7.68], [-0.0, 4.46, 10.45], [2.93, 2.0, 10.45], [5.86, 0.0, 10.36], [-0.01, 1.82, 10.35], [2.92, 4.64, 10.35], [2.93, 4.45, 13.37], [0.0, 2.01, 13.37], [2.93, 0.0, 13.37], [2.93, 1.82, 13.37], [0.0, 4.63, 13.37], [0.0, 4.45, 16.3], [2.93, 2.01, 16.3], [0.0, 0.0, 16.3], [0.0, 1.82, 16.3], [2.93, 4.63, 16.3], [2.93, 4.45, 19.23], [0.0, 2.01, 19.23], [2.93, 0.0, 19.23], [2.93, 1.82, 19.23], [0.0, 4.63, 19.23], [0.0, 4.45, 22.16], [2.93, 2.01, 22.16], [0.0, 0.0, 22.16], [0.0, 1.82, 22.16], [2.93, 4.63, 22.16], [2.92, 4.54, 25.12], [-0.02, 2.08, 25.01], [2.93, 0.11, 25.14], [2.95, 1.95, 25.03], [-0.0, 4.76, 25.29], [-0.08, 4.05, 28.24], [2.83, 1.83, 27.94], [-2.86, 6.3, 28.16], [0.15, 1.51, 27.49], [3.1, 4.47, 28.6], [-0.44, 2.77, 52.29], [3.7, 4.06, 52.95], [-0.72, 5.36, 51.67], [1.19, 1.37, 51.52], [2.59, 3.36, 50.97], [1.16, 5.3, 50.29], [5.46, 0.83, 49.73], [4.01, 2.7, 49.06], [-0.45, 4.64, 48.58], [1.08, 0.07, 47.94], [2.46, 2.0, 47.32], [1.07, 3.96, 46.77], [2.5, 5.89, 46.12], [4.01, 1.39, 45.54], [-0.43, 3.34, 44.95], [-1.86, 5.27, 44.3], [2.46, 0.77, 43.75], [1.08, 2.71, 43.14], [2.46, 4.64, 42.53], [4.01, 0.14, 41.98], [-0.43, 2.08, 41.33], [4.01, 4.02, 40.74], [-0.43, 5.98, 40.16], [1.07, 1.45, 39.5], [2.46, 3.41, 38.96], [1.08, 5.34, 38.34], [5.39, 0.82, 37.73], [4.01, 2.78, 37.18], [-0.43, 4.71, 36.53], [1.07, 0.21, 35.94], [2.5, 2.16, 35.36], [1.05, 4.03, 34.69], [2.45, 5.96, 34.19], [4.01, 1.43, 33.59], [-0.42, 3.31, 32.87], [-1.9, 5.21, 32.41], [2.42, 0.71, 31.9], [1.17, 2.66, 31.1], [2.64, 4.57, 30.45], [1.0, 6.43, 30.21]], "largest_force_eV_per_A": 0.06}, "run_times": ["structure search with the learned potential PET-MAD and D3 (80 atoms): 186 s on 16 vCPUs (AMD EPYC).", "r²SCAN+rVV10 potentials and edges of a bulk crystal in our DFT code, 2 runs (5 to 8 atoms): 5 to 7 s each on 16 vCPUs (AMD EPYC).", "HSE06 band edges of a bulk crystal in our DFT code, 2 runs (5 to 8 atoms): 9 to 14 s each on 16 vCPUs (AMD EPYC, Intel Xeon).", "r²SCAN+rVV10 relaxation of a slab in our DFT code, 5 runs (40 to 80 atoms): 40 to 709 s each on 16 vCPUs (AMD EPYC, Intel Xeon).", "r²SCAN+rVV10 single point of a slab in our DFT code, 5 runs (40 to 80 atoms): 21 to 401 s each on 16 vCPUs (AMD EPYC, Intel Xeon)."]}